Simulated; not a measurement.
{"formula": "Y2NiAl4Ge2", "space_group": "I4/mmm", "property": "plasma frequency and Fermi velocity", "method": {"name": "r²SCAN", "program": "The DFT code and BoltzTraP2 26.3.1", "known_error": "In our tests on 28 metals, its plasma frequencies missed the measured ones by 13% in the median and were mostly too high, most of all in the magnets Fe and FeSn, at 1.7 and 2.6 times the measured."}, "notes": ["BoltzTraP2 interpolated the bands from 157 irreducible k-points. The sums over the Fermi surface are at 300 K, without spin–orbit coupling. The plasma frequency is Drude's, unscreened. All electrons are taken to have one mean free path λ, which isn't calculated. Correlations that make electrons heavier are left out."], "structure": {"cell": {"a": 4.128, "c": 19.343}, "sites": [["Y", "4e", 0, 0, 0.1864], ["Ni", "2a", 0, 0, 0], ["Al", "8g", 0, 0.5, 0.0669], ["Ge", "4e", 0, 0, 0.3387]], "relaxed_in": "r²SCAN", "starting_structure": "a guess, made by putting other elements into another crystal's structure, and relaxing or resizing it with learned potentials"}, "values": {"plasma_frequency_eV": 3.77, "rms_fermi_velocity_1e5_m_per_s": 5.38, "resistivity_times_mean_free_path_1e-16_ohm_m2": 20.1, "lowest_plasma_frequency_eV": 1.88, "highest_plasma_frequency_eV": 4.42, "resistivity_times_mean_free_path_along_best_axis_1e-16_ohm_m2": 14.7, "resistivity_times_mean_free_path_along_worst_axis_1e-16_ohm_m2": 72.2}, "ground_state": {"method": "r²SCAN", "program": "dft", "energy_above_hull_meV_per_atom": 0, "magnetic_order": "none"}, "notes_on_the_results": {"notes": ["The plasma frequency is 4.42 eV in the ab plane and 1.88 along c, with a root mean square of 3.77. On their own k-mesh, these sums have 0.34 states per eV and atom at the Fermi level.", "The resistivity times λ is 14.7 × 10⁻¹⁶ Ω m² in the ab plane and 72.2 along c, with a harmonic mean of 20.1."]}, "run_times": {"this_property": ["r²SCAN single point with band energies (9 atoms, 256 k-points, bands at 60 k-points): 12 s on 4 vCPUs (AMD EPYC).", "r²SCAN single point with band energies, 2 runs (9 atoms, 256 k-points): 8 s (bands at 157 k-points) and 11 s (bands at 320 k-points) on 16 vCPUs (AMD EPYC).", "BoltzTraP2, band interpolation and Boltzmann transport, 2 runs (9 atoms): 3 s (3 bands, 60 irreducible k-points) and 5 s (4 bands, 157 irreducible k-points) on 4 vCPUs (Intel Xeon).", "Together these used 6.4 vCPU-minutes."]}}